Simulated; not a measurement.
{"material": "P6₃/mmc MnAs(10-10) on Fm-3m MgO(100)", "family": "metals on semiconductors and insulators", "design": {"substrate": "MgO", "film": "MnAs", "fit": 1}, "method": "One abrupt interface between two stoichiometric slabs in vacuum, at 0 K, with the film strained to the substrate. Indices are on the axes of each space group's standard setting. Each crystal was relaxed beforehand in r²SCAN+rVV10 in VASP. The learned potential PET-MAD ranked its faces and endings, and with D3 chose the arrangement, and but for magnetic metals and some other magnets set the film's thinning and inner displacements and each slab's far face, which DFT holds as they are. r²SCAN+rVV10 in our DFT code (PAW, 480 eV, dipole correction) relaxed up to 6 Å on each side of the interface, and the same atoms of each slab alone, for up to three pairs of endings. The values are those of the pair with the highest work of separation less the cost of its two cuts, which is the potential's less what the bare slabs gain in DFT. Band edges are those of the unstrained bulk crystals in HSE06, plus any spin–orbit shift from r²SCAN in VASP, lined up by the atoms' potentials in each slab's middle, and followed to the interface along any field there.", "check_against_measurements": {"summary": "The barriers were compared with published measurements on 249 pairs, whatever face was measured and with a pair's two barriers related by its measured gap, and were 0.45 eV off for electrons and 0.53 for holes (root mean square), with the largest misses on wide gaps. Their differences between two substrates under one metal beat predicting none, though for electrons only narrowly without the gaps of over 5 eV, but those between two metals on one substrate didn't: they were 0.44 eV off against 0.38, though 70% of those measured at 0.2 eV or more had the right sign. The works were compared with those of 62 pairs, mostly from liquid drops on ceramics or glass and then raised by 28% (the median by which the solid metals' calculated surface energies exceed their liquids' measured surface tensions), and were 0.76 J/m² too high on average, most of all on nitrides, SiC and diamond, and their differences were worse than predicting none (1.04 against 0.54 J/m²). The dipole is unchecked. Where two metals' barriers were calculated to differ by 0.65 eV or more, the measured difference was typically a third of that, so a ranking of metals is the calculation's, and may not hold in real contacts. The 25 electron barriers that were calculated at 0.6 eV or less, with 1.5 eV or more for holes, were 0.5 eV too low on average. About a fifth of the library was added after this comparison: most of its magnets, ordered alloys and semimetals, every crystal of over 24 atoms, and those with Pr, Nd or a noble gas. Eleven electron barriers with those metals, seven of them Cr's, were then 0.77 eV off, or 0.43 without Cr on BN, which was 2.2 eV too low. Three more were stopped unfinished.", "properties": {"electron barrier": {"bar": "missed, with an error in a change of substrate of 0.63 eV, against a bar of 0.40 and 1.31 for predicting no change", "least_change_taken_as_resolved": "0.65 eV"}, "hole barrier": {"bar": "missed, with an error in a change of substrate of 0.80 eV, against a bar of 0.40 and 1.71 for predicting no change", "least_change_taken_as_resolved": "0.8 eV"}}, "failed": {"a barrier's change between two metals on one substrate": "an error of 0.44 eV, against a bar of 0.40 and 0.38 for predicting no change", "work of separation": "an error in a change of 1.04 J/m², against a bar of 0.45 and 0.54 for predicting no change"}}, "known_limit": "Against measurements of liquid metals on crystals with a gap, this method's works of separation did worse than predicting no change. They are those of ideal, clean faces, and can be many times the measured ones, above all on diamond, SiC and nitrides. Our DFT code often warns that a k-mesh, which is shifted off Γ, lacks the crystal's symmetry. For 107 bulk crystals with that warning, the HSE06 gaps were within 0.1 eV of VASP's. Its effect on the slabs is untested.", "warnings": ["r²SCAN often makes a magnetic metal's moments too large, as it may MnAs's.", "Nothing tests how far the two crystals would react in time, or whether this interface could be grown. Other faces, endings or oxygen contents can give very different values."], "substrate": {"formula": "MgO", "space_group": "Fm-3m", "lattice_lengths_A": [4.185, 4.185, 4.185], "face": "(100)", "cells_in_the_ending": 1, "outer_planes_before_relaxing": "MgO, MgO at 2.1 Å", "on_the_relaxed_bare_face": "each element's outermost atom lies at a depth of 0.0 Å for O and 0.0 Å for Mg", "hse06_gap_eV": 6.69, "r2scan_rvv10_gap_without_spin_orbit_coupling_eV": 5.78, "spin_orbit_coupling_included": false, "bare_ionisation_energy_eV": 6.3, "bare_electron_affinity_eV": -0.39}, "film": {"formula": "MnAs", "space_group": "P6_3/mmc", "lattice_lengths_A": [3.736, 3.736, 5.686], "face": "(10-10)", "cells_in_the_ending": 1, "outer_planes_before_relaxing": "As, Mn₂ at 1.1 Å, As at 2.2 Å", "on_the_relaxed_bare_face": "each element's outermost atom lies at a depth of 0.0 Å for As and 1.1 Å for Mn", "note": "The lattice lengths are the unstrained crystal's, and the bare levels the strained film's.", "bare_work_function_eV": 4.88}, "fit": "4 cells of MnAs(10-10) on 10 of MgO(100), with [0001] along [011], in 87.6 Å² and 244 atoms; the film is strained by +4.1% and −1.0% in the plane and −1.7% along its normal", "values": {"electron_barrier_eV": 4.85, "hole_barrier_eV": 1.84, "work_of_separation_J_per_m2": 0.36, "shortest_distance_across_A": 2.92, "interface_dipole_eV": 0.42}, "standard_errors": {}, "definitions": {"electron_barrier_eV": "The substrate's conduction edge less the Fermi level.", "hole_barrier_eV": "The Fermi level less the substrate's valence edge.", "work_of_separation_J_per_m2": "The energy to part the interface into two relaxed slabs, with the film still strained.", "shortest_distance_across_A": "The shortest distance between an atom of the substrate and one of the film.", "interface_dipole_eV": "How far joining raises the film's levels against the substrate's, from where a common vacuum level puts them."}, "search": ["the learned potential PET-MAD, with D3's dispersion, relaxed 32 placings, and has a work of separation of 0.67 J/m² for this one", "MgO ends, before relaxing and in one cell of its face, in MgO, MgO at 2.1 Å", "MnAs ends, before relaxing and in one cell of its face, in As, Mn₂ at 1.1 Å, As at 2.2 Å", "the potential has no spin, and was given V in place of Mn", "in the search, magnetic MnAs kept its bulk's structure throughout"], "other_endings": [], "bonding": "shortest distance across 2.92 Å (As–Mg, the film's atom first); contacts within 1.17 times their covalent radii and 0.7 Å of both atoms' shortest: As–Mg 3.4 per nm² at 2.92–3.01 Å", "magnetism": ["bulk MnAs is ferromagnetic, with 3.8 µB on Mn and 3.6 µB for each formula unit, which came lowest from 6 collinear starts in VASP's r²SCAN before it was relaxed, by 61 meV for each magnetic atom; longer and non-collinear orders weren't tried, and the real crystal's may differ", "in our DFT code's spheres, which differ from VASP's, its magnetic atoms nearest the interface have 3.8 to 3.9 µB on Mn, against 3.9 µB on Mn at the bare face; inside the slab they have 3.7 µB on Mn", "with spins started as in the bulk, the joined cell has 120.2 µB, and its parts 120.3"], "moments_of_the_structures_atoms_bohr_magnetons": [0.0, 0.0, 0.0, -0.0, 0.0, -0.0, 0.0, -0.0, -0.0, -0.0, -0.0, -0.0, -0.0, -0.0, -0.0, -0.0, 0.0, -0.01, 0.0, 0.0, -0.0, -0.0, -0.0, -0.0, 0.0, -0.0, -0.0, -0.0, -0.0, -0.0, -0.0, -0.0, -0.0, -0.0, 0.0, -0.02, 0.0, 0.0, 0.0, -0.0, -0.0, -0.0, 0.0, -0.0, 0.0, -0.0, -0.0, -0.0, -0.0, -0.0, -0.0, -0.0, 0.0, -0.01, 0.0, 0.0, -0.0, -0.0, -0.0, -0.0, -0.0, -0.0, 0.0, -0.0, -0.0, -0.0, -0.0, -0.0, 0.0, -0.0, 0.0, -0.01, 0.0, 0.0, -0.0, -0.0, 0.0, -0.0, -0.0, -0.0, -0.0, -0.0, -0.0, -0.0, -0.0, -0.0, -0.0, -0.0, 0.0, -0.01, 0.0, 0.0, 0.0, -0.0, -0.0, -0.0, -0.0, -0.0, -0.0, -0.0, -0.0, -0.0, -0.0, -0.0, -0.0, -0.0, 0.0, -0.01, -0.0, 0.0, 0.0, -0.0, 0.0, -0.0, 0.0, -0.0, -0.0, -0.0, -0.0, -0.0, -0.0, -0.0, -0.0, -0.0, 0.0, -0.02, 0.0, 0.0, -0.0, -0.0, -0.0, -0.0, 0.0, -0.0, -0.0, -0.0, -0.0, -0.0, -0.0, -0.0, -0.0, -0.0, 0.0, -0.01, 0.0, 0.0, 0.0, -0.0, 0.0, -0.0, 0.0, -0.0, -0.0, -0.0, -0.0, -0.0, -0.0, -0.0, 0.0, -0.0, 0.0, -0.0, -0.0, 0.0, 0.0, -0.0, 0.0, -0.0, -0.0, -0.0, -0.0, -0.0, -0.0, -0.0, -0.0, -0.0, 0.0, 0.0, -0.0, -0.0, -0.26, 3.92, 3.92, -0.16, -0.18, 3.73, 3.73, -0.17, -0.16, 3.75, 3.74, -0.17, -0.16, 3.86, 3.86, -0.23, -0.26, 3.92, 3.92, -0.16, -0.18, 3.73, 3.73, -0.17, -0.16, 3.74, 3.75, -0.17, -0.15, 3.86, 3.86, -0.22, -0.26, 3.92, 3.92, -0.16, -0.18, 3.74, 3.74, -0.17, -0.16, 3.74, 3.74, -0.17, -0.15, 3.83, 3.82, -0.22, -0.26, 3.92, 3.92, -0.16, -0.18, 3.74, 3.74, -0.17, -0.16, 3.74, 3.75, -0.17, -0.15, 3.83, 3.82, -0.22], "structure": {"cell_A": [[5.918, 0.0, 0.0], [0.0, 14.795, 0.0], [0.0, 0.0, 44.8]], "symbols": "Mg O Mg O Mg O Mg O Mg O Mg O Mg O Mg O Mg O Mg O Mg O Mg O Mg O Mg O Mg O Mg O Mg O Mg O Mg O Mg O Mg O Mg O Mg O Mg O Mg O Mg O Mg O Mg O Mg O Mg O Mg O Mg O Mg O Mg O Mg O Mg O Mg O Mg O Mg O Mg O Mg O Mg O Mg O Mg O Mg O Mg O Mg O Mg O Mg O Mg O Mg O Mg O Mg O Mg O Mg O Mg O Mg O Mg O Mg O Mg O Mg O Mg O Mg O Mg O Mg O Mg O Mg O Mg O Mg O Mg O Mg O Mg O Mg O Mg O Mg O Mg O Mg O Mg O Mg O Mg O Mg O Mg O Mg O Mg O Mg O Mg O Mg O Mg O Mg O Mg O As Mn Mn As As Mn Mn As As Mn Mn As As Mn Mn As As Mn Mn As As Mn Mn As As Mn Mn As As Mn Mn As As Mn Mn As As Mn Mn As As Mn Mn As As Mn Mn As As Mn Mn As As Mn Mn As As Mn Mn As As Mn Mn As", "substrate_atoms": 180, "positions_from_the_learned_potential_A": [[5.92, 14.8, 6.76], [1.48, 1.48, 6.74], [1.48, 1.48, 8.85], [5.92, 14.79, 8.87], [2.96, 2.96, 10.94], [1.48, 1.48, 10.96], [1.48, 1.48, 13.04], [0.0, 2.96, 13.04], [0.0, 0.0, 15.13], [1.48, 1.48, 15.13], [1.48, 1.48, 17.23], [2.96, 0.0, 17.23], [0.0, 14.79, 19.34], [1.48, 1.48, 19.3], [1.49, 1.48, 21.43], [0.0, 0.0, 21.39], [0.0, 0.01, 23.51], [1.47, 1.5, 23.48], [5.92, 2.96, 6.76], [1.48, 4.44, 6.74], [1.48, 4.44, 8.85], [5.92, 2.96, 8.87], [2.96, 5.92, 10.94], [1.48, 4.44, 10.96], [1.48, 4.44, 13.04], [0.0, 5.92, 13.04], [0.0, 2.96, 15.13], [1.48, 4.44, 15.13], [1.48, 4.44, 17.23], [2.96, 2.96, 17.23], [0.0, 2.96, 19.33], [1.48, 4.44, 19.29], [1.48, 4.44, 21.41], [0.0, 2.96, 21.37], [0.0, 2.96, 23.49], [1.47, 4.44, 23.46], [5.92, 5.92, 6.76], [1.48, 7.4, 6.74], [1.48, 7.4, 8.85], [5.92, 5.92, 8.87], [2.96, 8.88, 10.94], [1.48, 7.4, 10.96], [1.48, 7.4, 13.04], [0.0, 8.88, 13.04], [0.0, 5.92, 15.13], [1.48, 7.4, 15.13], [1.48, 7.4, 17.23], [2.96, 5.92, 17.23], [0.0, 5.92, 19.33], [1.48, 7.4, 19.3], [1.49, 7.4, 21.43], [0.0, 5.92, 21.37], [0.0, 5.91, 23.49], [1.47, 7.38, 23.48], [5.92, 8.88, 6.76], [1.48, 10.36, 6.74], [1.48, 10.36, 8.85], [5.92, 8.88, 8.87], [2.96, 11.84, 10.94], [1.48, 10.36, 10.96], [1.48, 10.36, 13.04], [5.92, 11.84, 13.04], [0.0, 8.88, 15.13], [1.48, 10.36, 15.13], [1.48, 10.36, 17.23], [2.96, 8.88, 17.23], [0.0, 8.88, 19.34], [1.48, 10.36, 19.3], [1.48, 10.36, 21.45], [0.0, 8.88, 21.39], [0.0, 8.86, 23.51], [1.47, 10.34, 23.51], [5.92, 11.84, 6.76], [1.48, 13.32, 6.74], [1.48, 13.32, 8.85], [5.92, 11.84, 8.87], [2.96, 14.8, 10.94], [1.48, 13.32, 10.96], [1.48, 13.32, 13.04], [0.0, 14.8, 13.04], [5.92, 11.84, 15.13], [1.48, 13.32, 15.13], [1.48, 13.32, 17.23], [2.96, 11.84, 17.23], [0.0, 11.84, 19.34], [1.48, 13.31, 19.3], [1.48, 13.32, 21.45], [0.0, 11.84, 21.4], [0.0, 11.84, 23.55], [1.47, 13.33, 23.51], [2.96, 14.8, 6.76], [4.44, 1.48, 6.74], [4.44, 1.48, 8.85], [2.96, 14.79, 8.87], [5.92, 2.96, 10.94], [4.44, 1.48, 10.96], [4.44, 1.48, 13.04], [2.96, 2.96, 13.04], [2.96, 0.0, 15.13], [4.44, 1.48, 15.13], [4.44, 1.48, 17.23], [5.92, 0.0, 17.23], [2.96, 14.79, 19.34], [4.44, 1.48, 19.29], [4.43, 1.48, 21.43], [2.96, 0.0, 21.4], [2.96, 0.01, 23.59], [4.45, 1.5, 23.48], [2.96, 2.96, 6.76], [4.44, 4.44, 6.74], [4.44, 4.44, 8.85], [2.96, 2.96, 8.87], [5.92, 5.92, 10.94], [4.44, 4.44, 10.96], [4.44, 4.44, 13.04], [2.96, 5.92, 13.04], [2.96, 2.96, 15.13], [4.44, 4.44, 15.13], [4.44, 4.44, 17.23], [5.92, 2.96, 17.23], [2.96, 2.96, 19.33], [4.44, 4.44, 19.29], [4.44, 4.44, 21.41], [2.96, 2.96, 21.38], [2.96, 2.97, 23.54], [4.46, 4.44, 23.46], [2.96, 5.92, 6.76], [4.44, 7.4, 6.74], [4.44, 7.4, 8.85], [2.96, 5.92, 8.87], [5.92, 8.88, 10.94], [4.44, 7.4, 10.96], [4.44, 7.4, 13.04], [2.96, 8.88, 13.04], [2.96, 5.92, 15.13], [4.44, 7.4, 15.13], [4.44, 7.4, 17.23], [5.92, 5.92, 17.23], [2.96, 5.92, 19.33], [4.44, 7.4, 19.29], [4.44, 7.4, 21.43], [2.96, 5.92, 21.38], [2.96, 5.91, 23.54], [4.45, 7.38, 23.48], [2.96, 8.88, 6.76], [4.44, 10.36, 6.74], [4.44, 10.36, 8.85], [2.96, 8.88, 8.87], [5.92, 11.84, 10.94], [4.44, 10.36, 10.96], [4.44, 10.36, 13.04], [2.96, 11.84, 13.04], [2.96, 8.88, 15.13], [4.44, 10.36, 15.13], [4.44, 10.36, 17.23], [5.92, 8.88, 17.23], [2.96, 8.88, 19.34], [4.44, 10.36, 19.3], [4.44, 10.36, 21.45], [2.96, 8.88, 21.4], [2.96, 8.86, 23.59], [4.46, 10.34, 23.52], [2.96, 11.84, 6.76], [4.44, 13.32, 6.74], [4.44, 13.32, 8.85], [2.96, 11.84, 8.87], [5.92, 14.8, 10.94], [4.44, 13.32, 10.96], [4.44, 13.32, 13.04], [2.96, 14.8, 13.04], [2.96, 11.84, 15.13], [4.44, 13.32, 15.13], [4.44, 13.32, 17.23], [5.92, 11.84, 17.23], [2.96, 11.84, 19.35], [4.44, 13.31, 19.3], [4.44, 13.32, 21.45], [2.96, 11.84, 21.41], [2.96, 11.84, 23.59], [4.46, 13.33, 23.52], [5.85, 2.6, 38.06], [4.37, 4.45, 37.0], [1.41, 4.45, 37.0], [2.89, 6.3, 35.94], [5.85, 4.45, 34.88], [4.37, 2.6, 33.82], [1.41, 2.6, 33.82], [2.89, 4.45, 32.76], [5.85, 2.6, 31.7], [4.37, 4.45, 30.64], [1.41, 4.45, 30.64], [2.89, 6.3, 29.58], [5.85, 4.45, 28.52], [4.37, 2.6, 27.46], [1.41, 2.6, 27.46], [2.89, 4.45, 26.4], [5.85, 6.3, 38.06], [4.37, 8.15, 37.0], [1.41, 8.15, 37.0], [2.89, 10.0, 35.94], [5.85, 8.15, 34.88], [4.37, 6.3, 33.82], [1.41, 6.3, 33.82], [2.89, 8.15, 32.76], [5.85, 6.3, 31.7], [4.37, 8.15, 30.64], [1.41, 8.15, 30.64], [2.89, 10.0, 29.58], [5.85, 8.15, 28.52], [4.37, 6.3, 27.46], [1.41, 6.3, 27.46], [2.89, 8.15, 26.4], [5.85, 10.0, 38.06], [4.37, 11.85, 37.0], [1.41, 11.85, 37.0], [2.89, 13.69, 35.94], [5.85, 11.85, 34.88], [4.37, 10.0, 33.82], [1.41, 10.0, 33.82], [2.89, 11.85, 32.76], [5.85, 10.0, 31.7], [4.37, 11.85, 30.64], [1.41, 11.85, 30.64], [2.89, 13.69, 29.58], [5.85, 11.85, 28.52], [4.37, 10.0, 27.46], [1.41, 10.0, 27.46], [2.89, 11.85, 26.4], [5.85, 13.69, 38.06], [4.37, 0.75, 37.0], [1.41, 0.75, 37.0], [2.89, 2.6, 35.94], [5.85, 0.75, 34.88], [4.37, 13.69, 33.82], [1.41, 13.69, 33.82], [2.89, 0.75, 32.76], [5.85, 13.69, 31.7], [4.37, 0.75, 30.64], [1.41, 0.75, 30.64], [2.89, 2.6, 29.58], [5.85, 0.75, 28.52], [4.37, 13.69, 27.46], [1.41, 13.69, 27.46], [2.89, 0.75, 26.4]], "relaxed_positions_A": [[5.92, 14.8, 6.76], [1.48, 1.48, 6.74], [1.48, 1.48, 8.85], [5.92, 14.79, 8.87], [2.96, 2.96, 10.94], [1.48, 1.48, 10.96], [1.48, 1.48, 13.04], [0.0, 2.96, 13.04], [0.0, 0.0, 15.13], [1.48, 1.48, 15.13], [1.48, 1.48, 17.23], [2.96, 0.0, 17.23], [0.0, 14.79, 19.33], [1.48, 1.48, 19.32], [1.48, 1.48, 21.42], [0.0, 0.0, 21.42], [0.0, 0.01, 23.51], [1.47, 1.49, 23.54], [5.92, 2.96, 6.76], [1.48, 4.44, 6.74], [1.48, 4.44, 8.85], [5.92, 2.96, 8.87], [2.96, 5.92, 10.94], [1.48, 4.44, 10.96], [1.48, 4.44, 13.04], [0.0, 5.92, 13.04], [0.0, 2.96, 15.13], [1.48, 4.44, 15.13], [1.48, 4.44, 17.23], [2.96, 2.96, 17.23], [0.0, 2.96, 19.32], [1.48, 4.44, 19.32], [1.48, 4.44, 21.41], [0.0, 2.96, 21.41], [-0.0, 2.96, 23.48], [1.47, 4.44, 23.52], [5.92, 5.92, 6.76], [1.48, 7.4, 6.74], [1.48, 7.4, 8.85], [5.92, 5.92, 8.87], [2.96, 8.88, 10.94], [1.48, 7.4, 10.96], [1.48, 7.4, 13.04], [0.0, 8.88, 13.04], [0.0, 5.92, 15.13], [1.48, 7.4, 15.13], [1.48, 7.4, 17.23], [2.96, 5.92, 17.23], [0.0, 5.92, 19.32], [1.48, 7.4, 19.32], [1.48, 7.4, 21.42], [0.0, 5.92, 21.41], [-0.0, 5.91, 23.48], [1.47, 7.38, 23.54], [5.92, 8.88, 6.76], [1.48, 10.36, 6.74], [1.48, 10.36, 8.85], [5.92, 8.88, 8.87], [2.96, 11.84, 10.94], [1.48, 10.36, 10.96], [1.48, 10.36, 13.04], [5.92, 11.84, 13.04], [0.0, 8.88, 15.13], [1.48, 10.36, 15.13], [1.48, 10.36, 17.23], [2.96, 8.88, 17.23], [0.0, 8.88, 19.33], [1.48, 10.36, 19.33], [1.48, 10.36, 21.44], [0.0, 8.88, 21.42], [0.0, 8.87, 23.51], [1.47, 10.35, 23.56], [5.92, 11.84, 6.76], [1.48, 13.32, 6.74], [1.48, 13.32, 8.85], [5.92, 11.84, 8.87], [2.96, 14.8, 10.94], [1.48, 13.32, 10.96], [1.48, 13.32, 13.04], [0.0, 14.8, 13.04], [5.92, 11.84, 15.13], [1.48, 13.32, 15.13], [1.48, 13.32, 17.23], [2.96, 11.84, 17.23], [0.0, 11.84, 19.33], [1.48, 13.31, 19.33], [1.48, 13.32, 21.44], [0.0, 11.84, 21.43], [0.0, 11.84, 23.52], [1.47, 13.32, 23.55], [2.96, 14.8, 6.76], [4.44, 1.48, 6.74], [4.44, 1.48, 8.85], [2.96, 14.79, 8.87], [5.92, 2.96, 10.94], [4.44, 1.48, 10.96], [4.44, 1.48, 13.04], [2.96, 2.96, 13.04], [2.96, 0.0, 15.13], [4.44, 1.48, 15.13], [4.44, 1.48, 17.23], [5.92, 0.0, 17.23], [2.96, 14.79, 19.33], [4.44, 1.48, 19.32], [4.44, 1.48, 21.42], [2.96, 0.0, 21.43], [2.96, 0.0, 23.54], [4.45, 1.49, 23.54], [2.96, 2.96, 6.76], [4.44, 4.44, 6.74], [4.44, 4.44, 8.85], [2.96, 2.96, 8.87], [5.92, 5.92, 10.94], [4.44, 4.44, 10.96], [4.44, 4.44, 13.04], [2.96, 5.92, 13.04], [2.96, 2.96, 15.13], [4.44, 4.44, 15.13], [4.44, 4.44, 17.23], [5.92, 2.96, 17.23], [2.96, 2.96, 19.32], [4.44, 4.44, 19.32], [4.44, 4.44, 21.41], [2.96, 2.96, 21.42], [2.96, 2.96, 23.51], [4.45, 4.44, 23.53], [2.96, 5.92, 6.76], [4.44, 7.4, 6.74], [4.44, 7.4, 8.85], [2.96, 5.92, 8.87], [5.92, 8.88, 10.94], [4.44, 7.4, 10.96], [4.44, 7.4, 13.04], [2.96, 8.88, 13.04], [2.96, 5.92, 15.13], [4.44, 7.4, 15.13], [4.44, 7.4, 17.23], [5.92, 5.92, 17.23], [2.96, 5.92, 19.32], [4.44, 7.4, 19.32], [4.44, 7.4, 21.42], [2.96, 5.92, 21.42], [2.96, 5.92, 23.51], [4.45, 7.38, 23.54], [2.96, 8.88, 6.76], [4.44, 10.36, 6.74], [4.44, 10.36, 8.85], [2.96, 8.88, 8.87], [5.92, 11.84, 10.94], [4.44, 10.36, 10.96], [4.44, 10.36, 13.04], [2.96, 11.84, 13.04], [2.96, 8.88, 15.13], [4.44, 10.36, 15.13], [4.44, 10.36, 17.23], [5.92, 8.88, 17.23], [2.96, 8.88, 19.33], [4.44, 10.36, 19.33], [4.44, 10.36, 21.44], [2.96, 8.88, 21.43], [2.96, 8.87, 23.54], [4.45, 10.35, 23.56], [2.96, 11.84, 6.76], [4.44, 13.32, 6.74], [4.44, 13.32, 8.85], [2.96, 11.84, 8.87], [5.92, 14.8, 10.94], [4.44, 13.32, 10.96], [4.44, 13.32, 13.04], [2.96, 14.8, 13.04], [2.96, 11.84, 15.13], [4.44, 13.32, 15.13], [4.44, 13.32, 17.23], [5.92, 11.84, 17.23], [2.96, 11.84, 19.33], [4.44, 13.31, 19.33], [4.44, 13.32, 21.44], [2.96, 11.84, 21.44], [2.96, 11.84, 23.55], [4.45, 13.32, 23.56], [5.84, 2.6, 38.08], [4.36, 4.45, 37.02], [1.4, 4.45, 37.02], [2.88, 6.3, 35.96], [5.84, 4.45, 34.9], [4.36, 2.6, 33.84], [1.4, 2.6, 33.84], [2.88, 4.45, 32.78], [5.84, 2.6, 31.72], [4.38, 4.44, 30.65], [1.39, 4.45, 30.65], [2.89, 6.3, 29.68], [5.85, 4.45, 28.4], [4.29, 2.6, 27.53], [1.48, 2.59, 27.53], [2.88, 4.45, 26.45], [5.84, 6.3, 38.08], [4.36, 8.14, 37.02], [1.4, 8.14, 37.02], [2.88, 9.99, 35.96], [5.84, 8.14, 34.9], [4.36, 6.3, 33.84], [1.4, 6.3, 33.84], [2.88, 8.14, 32.78], [5.84, 6.3, 31.72], [4.38, 8.15, 30.65], [1.39, 8.14, 30.65], [2.88, 9.99, 29.68], [5.83, 8.15, 28.41], [4.29, 6.3, 27.52], [1.48, 6.31, 27.53], [2.88, 8.17, 26.46], [5.84, 9.99, 38.08], [4.36, 11.84, 37.02], [1.4, 11.84, 37.02], [2.88, 13.69, 35.96], [5.84, 11.84, 34.9], [4.36, 9.99, 33.84], [1.4, 9.99, 33.84], [2.88, 11.84, 32.78], [5.84, 9.99, 31.72], [4.38, 11.84, 30.65], [1.39, 11.85, 30.65], [2.89, 13.7, 29.68], [5.85, 11.85, 28.42], [4.29, 10.01, 27.53], [1.48, 10.0, 27.53], [2.88, 11.85, 26.47], [5.84, 13.69, 38.08], [4.36, 0.75, 37.02], [1.4, 0.75, 37.02], [2.88, 2.6, 35.96], [5.84, 0.75, 34.9], [4.36, 13.69, 33.84], [1.4, 13.69, 33.84], [2.88, 0.75, 32.78], [5.84, 13.69, 31.72], [4.38, 0.75, 30.65], [1.39, 0.75, 30.65], [2.88, 2.6, 29.68], [5.83, 0.74, 28.41], [4.29, 13.69, 27.53], [1.48, 13.69, 27.54], [2.88, 0.73, 26.46]], "largest_force_eV_per_A": 0.062}, "run_times": ["structure search with the learned potential PET-MAD and D3 (244 atoms): 260 s on 16 vCPUs (AMD EPYC).", "r²SCAN+rVV10 potentials and edges of a bulk crystal in our DFT code (2 atoms): 6 s on 16 vCPUs (Intel Xeon).", "HSE06 band edges of a bulk crystal in our DFT code (2 atoms): 4 s on 16 vCPUs (AMD EPYC).", "r²SCAN+rVV10 relaxation of a slab in our DFT code, 4 runs (64 to 244 atoms): 173 to 3,724 s each on 16 vCPUs (AMD EPYC).", "r²SCAN+rVV10 single point of a slab in our DFT code (244 atoms): 637 s on 60 vCPUs (Intel Xeon).", "r²SCAN+rVV10 single point of a slab in our DFT code, 2 runs (64 to 180 atoms): 74 to 117 s each on 16 vCPUs (AMD EPYC)."]}